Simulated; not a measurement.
{"material": "Pnma Sb₂Se₃(100) on I-42d AgInS₂(110)", "family": "junctions of semiconductors and insulators", "design": {"substrate": "AgInS2", "film": "Sb2Se3", "fit": 1}, "method": "One abrupt interface between two stoichiometric slabs in vacuum, at 0 K, with the film strained to the substrate. Indices are on the axes of each space group's standard setting. Each crystal was relaxed beforehand in r²SCAN+rVV10 in VASP. The learned potential PET-MAD ranked its faces and endings, and with D3 chose the arrangement, and but for magnetic metals and some other magnets set the film's thinning and inner displacements and each slab's far face, which DFT holds as they are. r²SCAN+rVV10 in our DFT code (PAW, 480 eV, dipole correction) relaxed up to 6 Å on each side of the interface, and the same atoms of each slab alone, for up to three pairs of endings. The values are those of the pair with the highest work of separation less the cost of its two cuts, which is the potential's less what the bare slabs gain in DFT. Band edges are those of the unstrained bulk crystals in HSE06, plus any spin–orbit shift from r²SCAN in VASP, lined up by the atoms' potentials in each slab's middle, and followed to the interface along any field there.", "check_against_measurements": {"summary": "The valence offsets were compared with published measurements on 103 pairs, whatever face was measured, and the conduction offsets on 40, many of them derived from measured gaps. They were 0.91 and 0.93 eV off (root mean square). Half of the valence offsets were within 0.38 eV, but 19 missed by over 1 eV, and the worst by 3.9 eV. Sorted afterwards, those with a face that is said to be made neutral by a partly filled plane, or with a warning of a field, did no better than predicting no change, and those with a gap of over 6 eV were about 1.2 eV off. The work and the dipole are unchecked. About a fifth of the library was added after this comparison: most of its magnets, ordered alloys and semimetals, every crystal of over 24 atoms, and those with Pr, Nd or a noble gas.", "properties": {"valence offset": {"bar": "missed, with a mean error in a change of 0.92 eV, against a bar of 0.35 and 1.76 for predicting no change", "least_change_taken_as_resolved": "0.95 eV"}, "conduction offset": {"bar": "missed, with a mean error in a change of 0.70 eV, against a bar of 0.35 and 1.42 for predicting no change", "least_change_taken_as_resolved": "0.95 eV"}}}, "known_limit": "Our DFT code often warns that a k-mesh, which is shifted off Γ, lacks the crystal's symmetry. For 107 bulk crystals with that warning, the HSE06 gaps were within 0.1 eV of VASP's. Its effect on the slabs is untested.", "warnings": ["Nothing tests how far the two crystals would react in time, or whether this interface could be grown. Other faces, endings or oxygen contents can give very different values."], "substrate": {"formula": "AgInS2", "space_group": "I-42d", "lattice_lengths_A": [5.877, 5.877, 11.228], "face": "(110)", "cells_in_the_ending": 1, "outer_planes_before_relaxing": "AgInS₂, AgInS₂ at 2.1 Å", "on_the_relaxed_bare_face": "each element's outermost atom lies at a depth of 0.0 Å for S, 1.0 Å for In and 1.0 Å for Ag", "hse06_gap_eV": 1.45, "r2scan_rvv10_gap_without_spin_orbit_coupling_eV": 0.78, "spin_orbit_coupling_included": true, "bare_ionisation_energy_eV": 6.35, "bare_electron_affinity_eV": 4.9}, "film": {"formula": "Sb2Se3", "space_group": "Pnma", "lattice_lengths_A": [11.993, 3.991, 11.636], "face": "(100)", "cells_in_the_ending": 1, "outer_planes_before_relaxing": "Se, SbSe at 0.9 Å, SbSe at 2.0 Å, SbSe at 3.0 Å", "on_the_relaxed_bare_face": "each element's outermost atom lies at a depth of 0.0 Å for Se and 0.9 Å for Sb", "note": "The lattice lengths are the unstrained crystal's, and the bare levels the strained film's.", "hse06_gap_eV": 1.34, "r2scan_rvv10_gap_without_spin_orbit_coupling_eV": 1.12, "spin_orbit_coupling_included": true, "bare_ionisation_energy_eV": 5.53, "bare_electron_affinity_eV": 4.19}, "fit": "2 cells of Sb₂Se₃(100) on 2 of AgInS₂(110), with [010] along [1-10], in 93.3 Å² and 168 atoms; the film is strained by +4.1% and −3.5% in the plane and −0.1% along its normal", "values": {"valence_offset_eV": 0.14, "conduction_offset_eV": 0.02, "work_of_separation_J_per_m2": 0.35, "shortest_distance_across_A": 2.89, "interface_dipole_eV": -0.68, "alignment": "between types I and II, as the two conduction edges are nearly level"}, "standard_errors": {}, "definitions": {"valence_offset_eV": "The film's valence edge less the substrate's.", "conduction_offset_eV": "The film's conduction edge less the substrate's.", "work_of_separation_J_per_m2": "The energy to part the interface into two relaxed slabs, with the film still strained.", "shortest_distance_across_A": "The shortest distance between an atom of the substrate and one of the film.", "interface_dipole_eV": "How far joining raises the film's levels against the substrate's, from where a common vacuum level puts them."}, "search": ["the learned potential PET-MAD, with D3's dispersion, relaxed 32 placings, and has a work of separation of 0.35 J/m² for this one", "AgInS₂ ends, before relaxing and in one cell of its face, in AgInS₂, AgInS₂ at 2.1 Å", "Sb₂Se₃ ends, before relaxing and in one cell of its face, in Se, SbSe at 0.9 Å, SbSe at 2.0 Å, SbSe at 3.0 Å"], "other_endings": [], "bonding": "shortest distance across 2.89 Å (Se–In, the film's atom first); contacts within 1.17 times their covalent radii and 0.7 Å of both atoms' shortest: Se–In 1.1 per nm² at 2.89 Å", "structure": {"cell_A": [[4.945, 6.68, 0.0], [-9.025, 6.68, 0.0], [0.0, 0.0, 60.48]], "symbols": "S Ag In S S Ag In S S Ag In S S Ag In S S Ag In S S Ag In S S Ag In S S Ag In S S Ag In S S Ag In S S Ag In S S Ag In S S Ag In S S Ag In S S Ag In S S Ag In S S Ag In S S Ag In S S Ag In S S Ag In S S Ag In S S Ag In S Se Sb Se Se Sb Sb Se Se Sb Se Se Sb Se Se Sb Sb Se Se Sb Se Se Sb Se Se Sb Sb Se Se Sb Se Se Sb Se Se Sb Sb Se Se Sb Se Se Sb Se Se Sb Sb Se Se Sb Se Se Sb Se Se Sb Sb Se Se Sb Se Se Sb Se Se Sb Sb Se Se Sb Se Se Sb Se Se Sb Sb Se Se Sb Se", "substrate_atoms": 88, "positions_from_the_learned_potential_A": [[-6.69, 7.44, 7.11], [-6.33, 9.62, 8.16], [-1.61, 6.46, 8.12], [-4.12, 10.8, 7.63], [-3.26, 7.44, 9.64], [-5.82, 6.83, 9.39], [-3.05, 9.9, 9.64], [1.25, 4.23, 9.75], [-4.2, 10.78, 11.67], [-2.02, 6.64, 11.74], [2.47, 3.36, 11.72], [-6.62, 7.55, 11.74], [1.37, 4.21, 13.76], [-3.06, 10.02, 13.8], [-5.53, 6.68, 13.8], [-3.19, 7.48, 13.84], [-6.69, 7.48, 15.83], [2.47, 3.34, 15.88], [-2.04, 6.68, 15.88], [-4.16, 10.89, 15.92], [-3.14, 7.55, 17.91], [-5.53, 6.68, 17.95], [-3.06, 10.02, 17.95], [1.32, 4.14, 18.0], [-4.21, 10.82, 19.99], [-2.04, 6.68, 20.03], [2.47, 3.34, 20.03], [-6.64, 7.55, 20.07], [1.37, 4.21, 22.07], [-3.06, 10.02, 22.11], [-5.53, 6.68, 22.11], [-3.19, 7.48, 22.15], [-6.82, 7.65, 24.0], [2.26, 3.55, 24.4], [-2.0, 6.65, 24.15], [-4.3, 10.94, 24.13], [-3.29, 7.55, 26.02], [-5.89, 6.97, 26.16], [-3.16, 10.01, 26.11], [1.44, 4.19, 26.69], [-4.03, 10.74, 28.24], [-8.44, 6.56, 27.89], [-6.24, 9.59, 28.49], [-6.14, 7.18, 28.57], [0.29, 7.44, 7.11], [0.65, 9.62, 8.16], [-8.59, 6.46, 8.12], [-2.08, 4.12, 7.63], [3.72, 7.44, 9.64], [1.16, 6.83, 9.39], [-1.01, 3.22, 9.64], [-0.79, 10.91, 9.75], [-2.16, 4.1, 11.67], [-4.05, 13.32, 11.74], [-4.51, 3.36, 11.72], [0.36, 7.55, 11.74], [-5.62, 4.21, 13.76], [-1.02, 3.34, 13.8], [1.45, 6.68, 13.8], [3.79, 7.48, 13.84], [0.3, 7.48, 15.83], [-4.51, 3.34, 15.88], [4.94, 6.68, 15.88], [-2.12, 4.21, 15.92], [-1.1, 0.87, 17.91], [1.45, 6.68, 17.95], [-1.02, 3.34, 17.95], [-0.72, 10.82, 18.0], [-2.17, 4.14, 19.99], [-0.0, 0.0, 20.03], [0.43, 10.02, 20.03], [0.35, 7.55, 20.07], [-5.62, 4.21, 22.07], [-1.02, 3.34, 22.11], [1.45, 6.68, 22.11], [3.79, 7.48, 22.15], [0.38, 7.35, 24.25], [0.65, 9.86, 24.05], [4.86, 6.71, 24.24], [-1.99, 4.17, 24.3], [-1.13, 0.89, 26.34], [1.32, 6.81, 26.72], [-0.85, 3.36, 26.39], [-5.83, 4.32, 25.82], [-2.31, 4.24, 28.22], [-1.74, 6.64, 27.76], [-4.43, 3.3, 27.46], [0.12, 7.95, 28.64], [-5.7, 4.31, 53.37], [-5.78, 6.93, 52.51], [-2.09, 4.22, 52.49], [-8.64, 6.48, 51.35], [-4.27, 3.25, 51.25], [-0.08, 2.71, 50.42], [-4.98, 6.35, 50.13], [-2.42, 1.87, 49.29], [-7.74, 5.77, 49.03], [1.13, 1.83, 48.22], [-4.63, 3.5, 47.25], [-2.0, 4.14, 46.49], [-5.66, 6.85, 46.25], [-1.71, 1.34, 45.38], [-5.88, 4.43, 45.06], [-7.71, 8.38, 44.43], [-2.84, 4.77, 44.11], [-7.91, 5.94, 43.24], [-2.57, 1.97, 43.01], [0.07, 2.62, 42.24], [-5.67, 4.28, 41.26], [-5.84, 6.97, 40.51], [-2.17, 4.28, 40.27], [-8.59, 6.45, 39.38], [-4.42, 3.36, 39.06], [-0.11, 2.74, 38.44], [-4.99, 6.36, 38.12], [-2.38, 1.85, 37.25], [-7.73, 5.81, 37.01], [1.13, 1.83, 36.24], [-4.61, 3.48, 35.26], [-1.91, 4.06, 34.41], [-5.63, 6.89, 34.22], [-1.66, 1.38, 33.34], [-5.79, 4.4, 33.08], [-7.66, 8.32, 32.3], [-2.89, 4.78, 32.11], [-7.93, 5.92, 31.1], [2.2, 8.53, 30.99], [0.18, 2.68, 30.11], [-3.23, 7.65, 53.37], [-3.3, 10.27, 52.51], [0.38, 7.56, 52.49], [-6.16, 9.82, 51.35], [-1.8, 6.59, 51.25], [2.4, 6.05, 50.42], [-2.51, 9.69, 50.13], [0.06, 5.21, 49.29], [-5.27, 9.11, 49.03], [3.6, 5.17, 48.22], [-2.15, 6.84, 47.25], [0.48, 7.48, 46.49], [-3.18, 10.19, 46.25], [0.76, 4.68, 45.38], [-3.41, 7.77, 45.06], [-5.23, 11.72, 44.43], [-0.37, 8.11, 44.11], [-5.44, 9.28, 43.24], [-0.1, 5.31, 43.01], [2.55, 5.96, 42.24], [-3.2, 7.62, 41.26], [-3.37, 10.31, 40.51], [0.31, 7.62, 40.27], [-6.12, 9.79, 39.38], [-1.95, 6.7, 39.06], [2.36, 6.08, 38.44], [-2.52, 9.7, 38.12], [0.09, 5.19, 37.25], [-5.26, 9.15, 37.01], [3.6, 5.17, 36.24], [-2.08, 6.85, 35.24], [0.52, 7.45, 34.52], [-3.2, 10.21, 34.21], [0.72, 4.68, 33.36], [-3.37, 7.7, 33.09], [-5.08, 11.67, 32.45], [-0.29, 8.14, 32.11], [-5.34, 9.3, 31.2], [-0.05, 5.23, 30.95], [2.51, 5.93, 30.24]], "relaxed_positions_A": [[-6.69, 7.44, 7.11], [-6.33, 9.62, 8.16], [-1.61, 6.46, 8.12], [-4.12, 10.8, 7.63], [-3.26, 7.44, 9.64], [-5.82, 6.83, 9.39], [-3.05, 9.9, 9.64], [1.25, 4.23, 9.75], [-4.2, 10.78, 11.67], [-2.02, 6.64, 11.74], [2.47, 3.36, 11.72], [-6.62, 7.55, 11.74], [1.37, 4.21, 13.76], [-3.06, 10.02, 13.8], [-5.53, 6.68, 13.8], [-3.19, 7.48, 13.84], [-6.69, 7.48, 15.83], [2.47, 3.34, 15.88], [-2.04, 6.68, 15.88], [-4.16, 10.89, 15.92], [-3.14, 7.55, 17.91], [-5.53, 6.68, 17.95], [-3.06, 10.02, 17.95], [1.32, 4.14, 18.0], [-4.21, 10.82, 19.99], [-2.04, 6.68, 20.03], [2.47, 3.34, 20.03], [-6.64, 7.55, 20.07], [1.37, 4.21, 22.07], [-3.06, 10.02, 22.11], [-5.53, 6.68, 22.11], [-3.19, 7.48, 22.15], [-6.83, 7.65, 24.0], [2.27, 3.54, 24.41], [-1.99, 6.64, 24.14], [-4.3, 10.93, 24.13], [-3.28, 7.53, 26.03], [-5.88, 6.96, 26.14], [-3.13, 9.99, 26.1], [1.43, 4.19, 26.7], [-4.0, 10.74, 28.24], [-8.43, 6.55, 27.88], [-6.2, 9.59, 28.44], [-6.14, 7.18, 28.54], [0.29, 7.44, 7.11], [0.65, 9.62, 8.16], [-8.59, 6.46, 8.12], [-2.08, 4.12, 7.63], [3.72, 7.44, 9.64], [1.16, 6.83, 9.39], [-1.01, 3.22, 9.64], [-0.79, 10.91, 9.75], [-2.16, 4.1, 11.67], [-4.05, 13.32, 11.74], [-4.51, 3.36, 11.72], [0.36, 7.55, 11.74], [-5.62, 4.21, 13.76], [-1.02, 3.34, 13.8], [1.45, 6.68, 13.8], [3.79, 7.48, 13.84], [0.3, 7.48, 15.83], [-4.51, 3.34, 15.88], [4.94, 6.68, 15.88], [-2.12, 4.21, 15.92], [-1.1, 0.87, 17.91], [1.45, 6.68, 17.95], [-1.02, 3.34, 17.95], [-0.72, 10.82, 18.0], [-2.17, 4.14, 19.99], [0.0, 0.0, 20.03], [0.43, 10.02, 20.03], [0.35, 7.55, 20.07], [-5.62, 4.21, 22.07], [-1.02, 3.34, 22.11], [1.45, 6.68, 22.11], [3.79, 7.48, 22.15], [0.39, 7.35, 24.26], [0.64, 9.85, 24.02], [4.86, 6.71, 24.23], [-2.0, 4.16, 24.31], [-1.14, 0.88, 26.34], [1.33, 6.79, 26.73], [-0.86, 3.36, 26.4], [-5.81, 4.31, 25.82], [-2.3, 4.26, 28.24], [-1.74, 6.65, 27.78], [-4.43, 3.34, 27.5], [0.13, 7.96, 28.64], [-5.69, 4.31, 53.34], [-5.76, 6.94, 52.48], [-2.08, 4.23, 52.46], [-8.62, 6.48, 51.32], [-4.26, 3.26, 51.22], [-0.06, 2.72, 50.39], [-4.97, 6.36, 50.1], [-2.4, 1.88, 49.26], [-7.73, 5.77, 49.0], [1.14, 1.83, 48.2], [-4.61, 3.5, 47.22], [-1.99, 4.14, 46.46], [-5.64, 6.86, 46.22], [-1.7, 1.34, 45.35], [-5.87, 4.43, 45.03], [-7.69, 8.38, 44.4], [-2.83, 4.78, 44.08], [-7.9, 5.94, 43.22], [-2.56, 1.97, 42.98], [0.08, 2.63, 42.21], [-5.66, 4.29, 41.23], [-5.83, 6.97, 40.48], [-2.16, 4.28, 40.24], [-8.58, 6.45, 39.36], [-4.41, 3.36, 39.03], [-0.1, 2.75, 38.41], [-4.98, 6.36, 38.09], [-2.37, 1.85, 37.22], [-7.72, 5.82, 36.98], [1.14, 1.83, 36.21], [-4.63, 3.49, 35.26], [-1.9, 4.06, 34.41], [-5.63, 6.88, 34.22], [-1.67, 1.39, 33.35], [-5.81, 4.41, 33.07], [-7.68, 8.33, 32.31], [-2.88, 4.78, 32.11], [-7.92, 5.92, 31.13], [2.22, 8.54, 30.98], [0.16, 2.65, 30.12], [-3.22, 7.65, 53.34], [-3.29, 10.28, 52.48], [0.4, 7.57, 52.46], [-6.15, 9.82, 51.32], [-1.79, 6.6, 51.22], [2.41, 6.06, 50.39], [-2.5, 9.7, 50.1], [0.07, 5.22, 49.26], [-5.25, 9.11, 49.0], [3.61, 5.17, 48.2], [-2.14, 6.84, 47.22], [0.49, 7.48, 46.46], [-3.17, 10.2, 46.22], [0.78, 4.68, 45.35], [-3.39, 7.77, 45.03], [-5.22, 11.72, 44.4], [-0.36, 8.12, 44.08], [-5.43, 9.28, 43.22], [-0.08, 5.31, 42.98], [2.56, 5.97, 42.21], [-3.19, 7.63, 41.23], [-3.36, 10.31, 40.48], [0.32, 7.62, 40.24], [-6.1, 9.79, 39.36], [-1.93, 6.7, 39.03], [2.37, 6.09, 38.41], [-2.51, 9.7, 38.09], [0.1, 5.19, 37.22], [-5.25, 9.16, 36.98], [3.61, 5.17, 36.21], [-2.08, 6.87, 35.25], [0.52, 7.49, 34.53], [-3.19, 10.2, 34.21], [0.71, 4.68, 33.36], [-3.34, 7.68, 33.1], [-5.09, 11.67, 32.45], [-0.3, 8.13, 32.12], [-5.36, 9.31, 31.19], [-0.06, 5.23, 30.94], [2.52, 5.92, 30.25]], "largest_force_eV_per_A": 0.031}, "run_times": ["structure search with the learned potential PET-MAD and D3 (168 atoms): 315 s on 16 vCPUs (AMD EPYC).", "r²SCAN+rVV10 potentials and edges of a bulk crystal in our DFT code, 2 runs (8 to 20 atoms): 7 to 27 s each on 16 vCPUs (AMD EPYC).", "HSE06 band edges of a bulk crystal in our DFT code, 2 runs (8 to 20 atoms): 20 to 43 s each on 16 vCPUs (AMD EPYC).", "r²SCAN+rVV10 relaxation of a slab in our DFT code, 3 runs (80 to 168 atoms): 97 to 270 s each on 16 vCPUs (AMD EPYC, Intel Xeon).", "r²SCAN+rVV10 single point of a slab in our DFT code, 3 runs (80 to 168 atoms): 69 to 814 s each on 16 vCPUs (AMD EPYC, Intel Xeon)."]}